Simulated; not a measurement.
{"property": "local vibrational modes of a defect", "host": "monoclinic HfO₂", "formula": "HfO2", "defect": "C on a site of O paired with Ca on a site of Hf", "symbol": "C_O–Ca_Hf", "charge": "-1", "space_group_of_the_host": "P2_1/c", "series": ["Local modes of C on a site of O paired with another defect, in monoclinic HfO₂", "Local modes of C_O–Ca_Hf in monoclinic HfO₂, by charge", "Local modes of C_O–Ca_Hf(-1) across hosts"], "method": "Every value is calculated by DFT, and not measured, in the plane-wave PAW program VASP 6.6.1, and is in the meta-GGA r²SCAN unless it's under another method's name. The cell has 96 sites, on the lattice of r²SCAN in our DFT code, with one mean-value k-point, a cutoff of 500 eV and the PAW files C_GW_new, Ca_sv_GW, Hf_sv_GW and O_GW_new. Its charge has a uniform background, and its forces no correction for that. Each run began with a rough one in PBEsol, from neutral atoms, whose mismatch in charge can set off a BRMIX warning there. The form and spin that it starts from were the lowest at this charge in HSE06, in a search of many sites, shapes and spins in our DFT code, on an earlier build, in which this charge is stable for some Fermi levels. That leaves out states whose carrier spreads into the host's bands. Such a search misses a lower form in about 4% of cases. r²SCAN relaxed that start, and moved the light atom (C#1) by ±0.02 Å along three axes. The other force constants began as the perfect supercell's in r²SCAN, with guessed springs for new bonds. Those that a local mode needs were then calculated, by further moves along it, until at least 95% of it lay along calculated moves. That analysis is by our own code. To compare methods, the screened hybrid HSE06 and the GGAs PBEsol and RPBE were each set to relax the defect in that cell, and to move it there along the highest of those modes, up to three (only the highest of a degenerate set), allowing for a small change in their shape. All keep that one lattice. Each method's own would change its values. There is no dispersion term, spin–orbit coupling, temperature or zero-point expansion of the lattice.", "lab_check": "For modes of heavier atoms, r²SCAN passed a check against 45 measured lines in semiconductors, with none in an oxide. It found no mode for one. Its harmonic values of the rest were 2.0% off on average and 9% at worst, and its changes between defects in one host were 8% off, with the right sign in 269 of the 270 that were over 3%. HSE06 was about 2% off, and PBEsol and RPBE 3 to 4% too low. Over both H and heavier atoms, 45 isotope shifts were 4.6% off. Most of the measured lines were read in abstracts, reviews and tables, and no mode in a gap of the host's bands was among them.", "known_error": "In 95 defects in oxides, nitrides and other crystals with wide gaps, a cell of about twice this size changed local modes by 0.5% on average and 2.6% at most, but for one that relaxed otherwise. A 2×2×2 k-mesh changed those of about 120 defects by 0.2% on average and 3% at most. Harder PAW files at 950 eV changed 115 defects' modes by 0.5% on average and 7% at most. Moving every atom changed three defects' by at most 0.2%. A mode near a band's edge can count as local in one cell and not in another, and one can be missed if it's weakly localised, above all in a gap, or if it lies mostly on a displaced neighbour. Under 1,000 cm⁻¹ HSE06's values, which come from its forces, are now and then rough. ", "definitions": "A local mode here lies outside the perfect crystal's phonon bands (over 1% above their top, or in a gap and 2.5% clear of them), and has at least 30% of its kinetic energy on the light atoms and their neighbours. The defect's other atoms may have modes of their own, which are given apart, and only where they were calculated and lie over 2% above the bands. The point group is that of the atoms within about 3 Å of the defect, to 0.05 Å. Modes that it makes degenerate are given as one, at their mean, since the cell's shape and its k-points can split them, and can lower the point group too. Wavenumbers are harmonic unless they're called anharmonic, and are for each element's commonest isotope. Whether a mode shows in infrared absorption or Raman scattering isn't calculated. A light atom's force constants and own wavenumbers are with every other atom held, along its three principal axes, and aren't lines of a spectrum. Its quartiles are those of the wavenumbers among which its kinetic energy along that axis is shared once all atoms move. Inside the host's bands these are rough, since they rest mostly on the perfect crystal's force constants, and are no sharp lines. A small v is a vacancy.", "structure_in_r²SCAN": {"shape": "One Ca lies on a 7-fold site of Hf, with 6 O at 2.18 to 2.40 Å. One C lies 0.89 Å from a 3-fold site of O, with 1 O at 1.48 Å and 2 Hf at 2.15 to 2.22 Å. Those two atoms are 2.94 Å apart.", "point_group": "C1", "atoms_Å": {"C#1": "0.000 0.000 0.000", "O#2": "-0.148 -0.589 1.348", "Hf#3": "-1.312 -1.683 -0.222", "Hf#4": "1.854 1.098 -0.540", "Ca#5": "-0.712 0.647 -2.774"}, "largest_force_left_eV/Å": 0.008}, "electrons_in_r²SCAN": {"net_spin_μB": 1, "moments_in_the_atoms'_spheres_μB": {"C#1": 0.41, "O#2": 0.05}, "least_gap_within_one_spin_at_the_k_point_eV": 1.88, "energies_of_other_net_spins_above_it_unrelaxed_eV": {"3 μB": 3.03}}, "top_of_the_host's_phonon_bands_in_r²SCAN": "820 cm⁻¹, from the force constants of a perfect cell of 144 sites. Those lack the long-range field of the longest longitudinal optical waves, which may lie higher, or in a gap. Without that field a gap among the optical bands can also close, and a mode in it then isn't listed.", "local_modes": [{"r²SCAN_wavenumber_cm⁻¹": 881, "degeneracy": 1, "lies": "7% above the host's phonon bands", "shares_of_its_kinetic_energy": {"C#1": 0.74, "O#2": 0.2}, "moves_for_a_longest_of_1": {"C#1": "0.51 0.66 -0.55", "O#2": "0.01 -0.17 0.42"}, "changes_of_bonds_with_those_moves": {"C#1–O#2": 1.26, "C#1–Hf#3": 0.8, "C#1–Hf#4": -0.91}, "isotopes_in_r²SCAN": [{"change": "¹³C in place of ¹²C at C#1", "wavenumber_cm⁻¹": 856, "shift_cm⁻¹": -25.0}, {"change": "¹⁸O in place of ¹⁶O at O#2", "wavenumber_cm⁻¹": 872, "shift_cm⁻¹": -9.4}], "by_method_cm⁻¹": {"r²SCAN": 881, "HSE06": 918, "PBEsol": 906, "RPBE": 878}, "methods'_range_as_%_of_their_mean": 4.5}], "light_atoms_in_r²SCAN": [{"atom": "C#1", "neighbours_Å": {"O#2": 1.478, "Hf#3": 2.145, "Hf#4": 2.222}, "principal_axes": [{"axis": "-0.61 -0.69 0.38", "force_constant_eV/Å²": 28.5, "own_wavenumber_cm⁻¹": 804, "quartiles_cm⁻¹": [710, 880, 880]}, {"axis": "0.52 0.01 0.85", "force_constant_eV/Å²": 13.2, "own_wavenumber_cm⁻¹": 548, "quartiles_cm⁻¹": [270, 610, 680]}, {"axis": "-0.59 0.72 0.36", "force_constant_eV/Å²": 6.29, "own_wavenumber_cm⁻¹": 378, "quartiles_cm⁻¹": [300, 380, 430]}]}], "bonds_by_method_Å": {"C#1–O#2": {"r²SCAN": 1.478, "HSE06": 1.461, "PBEsol": 1.453, "RPBE": 1.476}}, "host_crystal": {"primitive_cell_Å": ["5.1136 0.0000 -0.0068", "0.0000 5.1816 0.0000", "-0.8647 0.0000 5.2237"], "supercell_matrices": {"96 sites": [[0, 0, -2], [2, 0, 1], [-1, -2, 0]]}}, "run_times": ["r²SCAN relaxation, force constants and local modes, in VASP, in the small cell (96 atoms): 3,677 s on 32 vCPUs (AMD EPYC).", "HSE06 relaxation and displacements, in VASP, in the small cell (96 atoms): 5,367 s on 32 vCPUs (AMD EPYC).", "PBEsol relaxation and displacements, in VASP, in the small cell (96 atoms): 736 s on 32 vCPUs (AMD EPYC).", "RPBE relaxation and displacements, in VASP, in the small cell (96 atoms): 966 s on 32 vCPUs (AMD EPYC).", "r²SCAN single point at another spin, in VASP, in the small cell (96 atoms): 173 s on 32 vCPUs (AMD EPYC)."]}